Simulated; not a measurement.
{"reaction": "Ru(C2H5)Cp(CO)2 + Si(O)(OSiH3)3 → Ru(CH3CH)Cp(CO)2 + Si(OH)(OSiH3)3", "site": "Si(O)(OSiH3)3 stands for a non-bridging oxygen, which is an Si–O radical. The surface is silica.", "what": "Abstraction. It breaks C–H, and makes O–H.", "abbreviations": {"Cp": "cyclopentadienyl, C5H5"}, "about": "In area-selective deposition, unwanted growth often starts at a few sites or flaws of the surface that should stay bare. This is one first reaction at such a site, of a precursor, a fragment of one, an inhibitor, a co-reactant or a by-product. The second reactant is a small molecule that stands for one site of a surface, and its other groups only cap the bonds that would go on into the solid. It's free in the gas, so it lacks the solid's stiffness, crowding and neighbouring sites, and a cap that bends round and binds can set a value or a trend. Each molecule is taken as a monomer, though some dimerise, as many of Al's do. The entropies and rates are those of two free molecules, so they don't give a chance of sticking to a surface. The reaction was listed by rule, so the same pair may react faster in another way, and its molecules may never have been made. A complex may be held by a cap, and needn't be the lowest. Formulas show which atoms were joined at the start, and no multiple bonds.", "method": {"program": "PySCF 2.15.1, in Gaussian basis sets with density fitting. Elements beyond Kr have scalar-relativistic core potentials, and lighter ones no relativity.", "search": "The learned potential OrbMol-v2 searched each molecule's shapes, conformers and spins. It sought the path from random guesses with the bonds half made, and by drawing the free molecules together, and followed each saddle down on both sides. Isomers of one complex are taken to interconvert freely.", "structures": "The lowest few forms of each molecule and the lowest path's saddles were relaxed in ωB97X-D3(BJ), in def2-TZVP with def2-SVP on C and H. So were that path's intermediates, and the reactants' complex and the deepest one where the potential binds them by over 34 kJ/mol, in one whole spin. That functional also gave the harmonic vibrations (by finite differences), the dipoles, the Mayer bond orders and the Hirshfeld charges, whose free atoms are spherical, spin-restricted Hartree–Fock ones.", "energies": "Single points on those structures in def2-TZVPD, with no counterpoise correction. ωB97M-V is the main method, and each molecule has the spin that is lowest in it. Open shells are unrestricted, and so is a singlet saddle, pair's complex or molecule with a partly filled d shell, where ωB97X-D3(BJ) finds that lower. Those states were tested for stability only in that functional, from which the others start. The d⁰ molecules of Cr, Ru and Os were tested too, unless a doubt says otherwise, but are taken as open shells only where all four functionals prefer that by 8 kJ/mol or more, since exact exchange favours it. Other singlet molecules are restricted and untested. r²SCAN has no exact exchange, and usually puts barriers too low. Spin–orbit coupling is left out, but for the levels of free O, OH and halogen atoms, which are from separate first-order PBE0 runs in our DFT code.", "thermal_terms": "Ideal gases at 1 bar, of rigid rotors with unscaled harmonic vibrations, each in one conformer. The entropy of modes under about 100 cm⁻¹ is damped by Grimme's formula. All the methods share these terms.", "rates": "Transition-state theory from the free reactants over each saddle, with Eckart's tunnelling. That is in series with their meeting, as hard spheres 5 Å across, and with the products' parting, by detailed balance with such a meeting (or for a single product, with its falling apart at kT/h). They're forward rates, in the limit of high pressure, with any complex in a steady state. An error of 10 kJ/mol changes one eightfold at 300 °C. The shared entropies' error can be tenfold too, and isn't in the spread."}, "known_errors": ["Against measurements on small molecules, ωB97M-V missed three of our five marks. Its reaction enthalpies are off by 7 kJ/mol on average (8%) in 27 cases with no transition metal, which passed, and by 20 (24%) in 14 with one, which missed. Its 16 rates of abstraction are off threefold on average, which passed. Its 12 other rates are off twentyfold, and their changes between like cases by 106%, which missed. The worst are its only two of transition metals: Ti(NMe2)4 with NH3 is ten million times too slow, for no known reason, and Fe(CO)4 with H2, which changes spin, 20,000 times too fast. Its 20 activation energies are off by 7 kJ/mol (42%), which missed. In that order CCSD(T), which lacks that Ti case, is off by 6%, 16%, elevenfold, eightfold and 21%. Four more cases have no calculated rate. Nearly all the rates are of silanes and germanes, and none is of Mo, W, Ru, Rh or Ir, nor of an exchange between centres, a silylation, an addition to an oxo or a transfer of O.", "In 47 random cases with a rate, most of them small, a separate search from other random starts gave one over ten times higher in 1 (2%), by 300,000 times, and over ten times lower in 2.", "DFT refines only the potential's lowest saddle for a stage, unless that fails. ", "No site's model was checked against a measurement on a surface. So a small difference between two sites may be chance."], "molecules": {"Ru(C2H5)Cp(CO)2": {"spin": "singlet", "reacting_bonds": ["C–H 1.10 Å, order 0.95"], "charges_e": ["Ru +0.33", "C -0.20"], "dipole_D": 2.94, "symmetry_number": 1}, "Si(O)(OSiH3)3": {"spin": "doublet", "dipole_D": 1.33, "symmetry_number": 1}, "Ru(CH3CH)Cp(CO)2": {"spin": "doublet", "charges_e": ["Ru +0.33"], "dipole_D": 2.87, "symmetry_number": 1}, "Si(OH)(OSiH3)3": {"spin": "singlet", "reacting_bonds": ["O–H 0.96 Å, order 0.93"], "charges_e": ["O -0.31"], "dipole_D": 0.85, "symmetry_number": 1}}, "reaction_enthalpy_at_298_K_kJ_mol": {"ωB97M-V": -103.6, "PW6B95-D3(BJ)": -101.0, "PBE0-D3(BJ)": -105.8, "r²SCAN-D4": -108.3, "range": "7.3 kJ/mol, 7% of their mean size", "signs": "agree"}, "of_which_zero_point_kJ_mol": -6.7, "reaction_entropy_at_298_K_J_mol_K": 4.4, "ωB97M-V_reaction_free_energy_at_1_bar_kJ_mol": {"100 °C": -105.4, "200 °C": -106.3, "300 °C": -107.3, "400 °C": -108.6}, "paths": [{"whole_spin": "doublet", "tries": 88, "path": "The lowest found. A lower one may exist.", "stages": [{"no_saddle_in_DFT": "On the potential the free reactants can fall together into the products' complex with no barrier. ωB97X-D3(BJ) single points at 18 places on that approach, from -12 to -143 kJ/mol over those molecules in their lowest spins, rise by 8 kJ/mol, so there may be a barrier of up to about that, but a search from their top found no saddle of this reaction."}], "lowest_complexes_found": [{"what": "the products' complex", "enthalpy_over_the_free_reactants_at_298_K_kJ_mol": {"ωB97M-V": -152.5, "PW6B95-D3(BJ)": -152.7, "PBE0-D3(BJ)": -157.3, "r²SCAN-D4": -158.0, "range": "5.5 kJ/mol, 4% of their mean size", "signs": "agree"}, "entropy_at_298_K_J_mol_K": -211.9, "parting": ["C–H 1.93 Å, order 0.18"], "forming": ["O–H 0.99 Å, order 0.84"], "charge_on_the_first_reactants_atoms_e": 0.28, "spin_on_them": 0.95}, {"what": "the reactants' complex", "enthalpy_over_the_free_reactants_at_298_K_kJ_mol": {"ωB97M-V": -106.7, "PW6B95-D3(BJ)": -108.0, "PBE0-D3(BJ)": -102.2, "r²SCAN-D4": -117.9, "range": "15.7 kJ/mol, 14% of their mean size", "signs": "agree"}, "entropy_at_298_K_J_mol_K": -219.1, "parting": ["C–H 1.10 Å, order 0.91"], "forming": ["O–H 2.33 Å, order 0.00"], "other_bonds_between_the_two": ["Ru–O 2.14 Å, order 0.44"], "charge_on_the_first_reactants_atoms_e": 0.51, "spin_on_them": 0.92}]}], "rates": {"no_saddle": "The methods enter only by the reaction's free energy, so their agreement says nothing of the rate's error.", "°C": [100, 200, 300, 400], "log10_rate_constant_cm3_per_molecule_and_s": {"hard spheres": [-9.7, -9.6, -9.6, -9.5]}, "ωB97M-V_log10_chance_per_collision": [0.0, 0.0, 0.0, 0.0], "ωB97M-V_limited_at_300_°C_by": "the reactants' meeting, so this is only a ceiling, and the need to line up can make the real rate far lower"}, "doubts": ["Some of these results are doubtful; see the notes after them."], "notes_on_the_results": {"doubts": ["A stage of the doublet path has no saddle in DFT, and its rate takes that stage to be no bottleneck."]}, "run_times": ["search over shapes, conformers and spins, with the learned potential OrbMol-v2, 4 runs (17 to 22 atoms): 46 to 219 s each on 4 vCPUs (AMD EPYC, Intel Xeon).", "ωB97X-D3(BJ) relaxations and vibrations, and single points in four functionals, in PySCF, 2 runs (21 to 22 atoms): 4,046 to 5,377 s each on 8 vCPUs (AMD EPYC).", "ωB97X-D3(BJ) relaxations and vibrations, and single points in four functionals, in PySCF, 2 runs (17 to 18 atoms): 841 to 2,027 s each on 16 vCPUs (AMD EPYC, Intel Xeon).", "search for a reaction's path, with the learned potential OrbMol-v2 (39 atoms): 1,374 s on 16 vCPUs (AMD EPYC).", "ωB97X-D3(BJ) single points along a path, and a saddle search from its top, in PySCF (39 atoms): 35,096 s on 32 vCPUs (AMD EPYC).", "ωB97X-D3(BJ) relaxation of a complex, its vibrations, and single points in four functionals, in PySCF, 2 runs (39 atoms): 27,810 to 41,420 s each on 32 vCPUs (AMD EPYC, Intel Xeon)."]}